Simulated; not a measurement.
{"material": "Pm-3m HoTl(110) on Fm-3m MnO(100)", "family": "metals on semiconductors and insulators", "design": {"substrate": "MnO", "film": "HoTl", "fit": 1}, "method": "One abrupt interface between two stoichiometric slabs in vacuum, at 0 K, with the film strained to the substrate. Indices are on the axes of each space group's standard setting. Each crystal was relaxed beforehand in r²SCAN+rVV10 in VASP. The learned potential PET-MAD ranked its faces and endings, and with D3 chose the arrangement, and but for magnetic metals and some other magnets set the film's thinning and inner displacements and each slab's far face, which DFT holds as they are. r²SCAN+rVV10 in our DFT code (PAW, 480 eV, dipole correction) relaxed up to 6 Å on each side of the interface, and the same atoms of each slab alone, for up to three pairs of endings. The values are those of the pair with the highest work of separation less the cost of its two cuts, which is the potential's less what the bare slabs gain in DFT. Band edges are those of the unstrained bulk crystals in HSE06, plus any spin–orbit shift from r²SCAN in VASP, lined up by the atoms' potentials in each slab's middle, and followed to the interface along any field there.", "check_against_measurements": {"summary": "The barriers were compared with published measurements on 249 pairs, whatever face was measured and with a pair's two barriers related by its measured gap, and were 0.45 eV off for electrons and 0.53 for holes (root mean square), with the largest misses on wide gaps. Their differences between two substrates under one metal beat predicting none, though for electrons only narrowly without the gaps of over 5 eV, but those between two metals on one substrate didn't: they were 0.44 eV off against 0.38, though 70% of those measured at 0.2 eV or more had the right sign. The works were compared with those of 62 pairs, mostly from liquid drops on ceramics or glass and then raised by 28% (the median by which the solid metals' calculated surface energies exceed their liquids' measured surface tensions), and were 0.76 J/m² too high on average, most of all on nitrides, SiC and diamond, and their differences were worse than predicting none (1.04 against 0.54 J/m²). The dipole is unchecked. Where two metals' barriers were calculated to differ by 0.65 eV or more, the measured difference was typically a third of that, so a ranking of metals is the calculation's, and may not hold in real contacts. The 25 electron barriers that were calculated at 0.6 eV or less, with 1.5 eV or more for holes, were 0.5 eV too low on average. About a fifth of the library was added after this comparison: most of its magnets, ordered alloys and semimetals, every crystal of over 24 atoms, and those with Pr, Nd or a noble gas. Eleven electron barriers with those metals, seven of them Cr's, were then 0.77 eV off, or 0.43 without Cr on BN, which was 2.2 eV too low. Three more were stopped unfinished.", "properties": {"electron barrier": {"bar": "missed, with an error in a change of substrate of 0.63 eV, against a bar of 0.40 and 1.31 for predicting no change", "least_change_taken_as_resolved": "0.65 eV"}, "hole barrier": {"bar": "missed, with an error in a change of substrate of 0.80 eV, against a bar of 0.40 and 1.71 for predicting no change", "least_change_taken_as_resolved": "0.8 eV"}}, "failed": {"a barrier's change between two metals on one substrate": "an error of 0.44 eV, against a bar of 0.40 and 0.38 for predicting no change", "work of separation": "an error in a change of 1.04 J/m², against a bar of 0.45 and 0.54 for predicting no change"}}, "known_limit": "Against measurements of liquid metals on crystals with a gap, this method's works of separation did worse than predicting no change. They are those of ideal, clean faces, and can be many times the measured ones, above all on diamond, SiC and nitrides. Where our DFT code holds a lanthanide's 4f shell in the core, it uses pslibrary's PAW files with an added f projector. That projector was set by agreement with VASP, so a repeat in VASP isn't wholly independent. Our DFT code often warns that a k-mesh, which is shifted off Γ, lacks the crystal's symmetry. For 107 bulk crystals with that warning, the HSE06 gaps were within 0.1 eV of VASP's. Its effect on the slabs is untested.", "warnings": ["HSE06 can miss a magnet's gap by over 1 eV. It makes those of iron(III)'s and chromium(III)'s oxides too wide, and those of manganese(II)'s compounds too narrow.", "The 4f electrons of Ho are held in the core, as for a trivalent atom, by pslibrary's PAW files with an added f projector that was set by agreement with VASP.", "Nothing tests how far the two crystals would react in time, or whether this interface could be grown. Other faces, endings or oxygen contents can give very different values."], "caution": "Some of these results are doubtful; see the notes after them.", "substrate": {"formula": "MnO", "space_group": "Fm-3m", "lattice_lengths_A": [4.399, 4.399, 4.399], "face": "(100)", "cells_in_the_ending": 1, "outer_planes_before_relaxing": "Mn₂O₂, Mn₂O₂ at 2.2 Å", "on_the_relaxed_bare_face": "each element's outermost atom lies at a depth of 0.0 Å for O and 0.0 Å for Mn", "space_group_note": "The group is that without the spins. The cell was relaxed in a magnetic order of lower symmetry.", "hse06_gap_eV": 3.01, "r2scan_rvv10_gap_without_spin_orbit_coupling_eV": 1.68, "spin_orbit_coupling_included": false, "bare_ionisation_energy_eV": 5.03, "bare_electron_affinity_eV": 2.02}, "film": {"formula": "HoTl", "space_group": "Pm-3m", "lattice_lengths_A": [3.731, 3.731, 3.731], "face": "(110)", "cells_in_the_ending": 1, "outer_planes_before_relaxing": "HoTl, HoTl at 2.6 Å", "on_the_relaxed_bare_face": "each element's outermost atom lies at a depth of 0.0 Å for Tl and 0.2 Å for Ho", "note": "The lattice lengths are the unstrained crystal's, and the bare levels the strained film's.", "bare_work_function_eV": 3.87}, "fit": "3 cells of HoTl(110) on 3 of MnO(100), with [1-11] along [01-1], in 58.0 Å² and 138 atoms; the film is strained by +3.1% and −4.7% in the plane and +0.3% along its normal", "values": {"electron_barrier_eV": 0.46, "hole_barrier_eV": 2.55, "work_of_separation_J_per_m2": 1.52, "shortest_distance_across_A": 2.22, "interface_dipole_eV": 1.39}, "standard_errors": {}, "definitions": {"electron_barrier_eV": "The substrate's conduction edge less the Fermi level.", "hole_barrier_eV": "The Fermi level less the substrate's valence edge.", "work_of_separation_J_per_m2": "The energy to part the interface into two relaxed slabs, with the film still strained.", "shortest_distance_across_A": "The shortest distance between an atom of the substrate and one of the film.", "interface_dipole_eV": "How far joining raises the film's levels against the substrate's, from where a common vacuum level puts them."}, "search": ["the learned potential PET-MAD, with D3's dispersion, relaxed 32 placings, and has a work of separation of 0.93 J/m² for this one", "MnO ends, before relaxing and in one cell of its face, in Mn₂O₂, Mn₂O₂ at 2.2 Å", "HoTl ends, before relaxing and in one cell of its face, in HoTl, HoTl at 2.6 Å", "the potential has no spin, and was given Mg in place of Mn and Y in place of Ho", "in the search, magnetic MnO kept its bulk's structure throughout"], "other_endings": [], "bonding": "shortest distance across 2.22 Å (Ho–O, the film's atom first); contacts within 1.17 times their covalent radii and 0.7 Å of both atoms' shortest: Ho–O 5.2 per nm² at 2.22–2.31 Å, Ho–Mn 1.7 per nm² at 3.01 Å, Tl–Mn 3.4 per nm² at 3.07–3.23 Å", "magnetism": ["bulk MnO is antiferromagnetic, with 4.4 µB on Mn, which came lowest from 3 collinear starts in VASP's r²SCAN before it was relaxed, by 50 meV for each magnetic atom; longer and non-collinear orders weren't tried, and the real crystal's may differ", "in our DFT code's spheres, which differ from VASP's, its magnetic atoms nearest the interface have 3.8 to 4.1 µB on Mn, against 4.1 µB on Mn at the bare face; inside the slab they have 4.2 µB on Mn", "MnO's cells are counted as magnetic ones, and its slab's moments needn't cancel", "with spins started as in the bulk, the joined cell has −0.4 µB, and its parts 0.0"], "moments_of_the_structures_atoms_bohr_magnetons": [4.16, 0.04, -4.16, -0.04, 4.16, -0.01, -4.16, 0.01, 4.16, 0.0, -4.16, -0.0, 4.16, -0.0, -4.16, 0.0, 4.16, 0.0, -4.16, -0.0, 4.16, -0.0, -4.16, -0.0, 4.14, -0.0, -4.15, -0.0, 3.97, 0.0, -4.12, -0.01, 3.99, -0.04, -3.84, 0.04, 4.16, 0.04, -4.16, -0.04, 4.16, -0.01, -4.16, 0.01, 4.16, 0.0, -4.16, -0.0, 4.16, -0.0, -4.16, 0.0, 4.16, -0.0, -4.16, -0.0, 4.15, -0.0, -4.16, -0.0, 4.15, 0.01, -4.15, 0.01, 4.11, 0.0, -3.98, 0.01, 3.92, -0.03, -4.08, 0.02, 4.16, 0.04, -4.16, -0.04, 4.16, -0.01, -4.16, 0.01, 4.16, 0.0, -4.16, -0.0, 4.16, -0.0, -4.16, 0.0, 4.16, 0.0, -4.16, -0.0, 4.16, -0.0, -4.16, 0.0, 4.15, -0.01, -4.15, -0.01, 4.01, -0.0, -4.1, 0.0, 4.11, -0.01, -3.91, 0.03, -0.08, -0.0, -0.04, -0.01, 0.0, -0.0, 0.04, 0.0, 0.01, -0.01, -0.08, -0.0, -0.04, -0.01, -0.01, -0.0, -0.01, 0.0, -0.01, 0.01, -0.08, -0.0, -0.03, -0.01, 0.02, 0.01, 0.03, 0.0, 0.06, -0.02], "structure": {"cell_A": [[0.0, 6.158, 0.0], [-9.423, 0.0, 0.0], [0.0, 0.0, 44.8]], "symbols": "Mn O Mn O Mn O Mn O Mn O Mn O Mn O Mn O Mn O Mn O Mn O Mn O Mn O Mn O Mn O Mn O Mn O Mn O Mn O Mn O Mn O Mn O Mn O Mn O Mn O Mn O Mn O Mn O Mn O Mn O Mn O Mn O Mn O Mn O Mn O Mn O Mn O Mn O Mn O Mn O Mn O Mn O Mn O Mn O Mn O Mn O Mn O Mn O Mn O Mn O Mn O Mn O Mn O Mn O Ho Tl Ho Tl Ho Tl Ho Tl Ho Tl Ho Tl Ho Tl Ho Tl Ho Tl Ho Tl Ho Tl Ho Tl Ho Tl Ho Tl Ho Tl", "substrate_atoms": 108, "positions_from_the_learned_potential_A": [[-6.28, 5.66, 6.77], [-4.71, 1.04, 6.77], [-6.28, 2.58, 6.77], [-4.71, 4.12, 6.77], [-4.71, 1.1, 8.97], [-6.28, 2.64, 8.97], [-4.71, 4.18, 8.97], [-6.28, 5.72, 8.97], [-6.28, 2.7, 11.16], [-4.71, 4.24, 11.16], [-6.28, 5.78, 11.16], [-4.71, 1.16, 11.16], [-4.71, 4.3, 13.36], [-6.28, 5.84, 13.36], [-4.71, 1.23, 13.36], [-6.28, 2.76, 13.36], [-6.28, 5.91, 15.56], [-4.71, 1.29, 15.56], [-6.28, 2.83, 15.56], [-4.71, 4.37, 15.56], [-4.71, 1.35, 17.76], [-6.28, 2.89, 17.76], [-4.71, 4.43, 17.76], [-6.28, 5.97, 17.76], [-6.28, 2.95, 19.96], [-4.71, 4.49, 19.96], [-6.28, 6.03, 19.96], [-4.71, 1.41, 19.96], [-4.71, 4.56, 22.16], [-6.28, 6.1, 22.16], [-4.71, 1.48, 22.16], [-6.28, 3.02, 22.16], [-6.28, -0.0, 24.35], [-4.71, 1.54, 24.35], [-6.28, 3.08, 24.35], [-4.71, 4.62, 24.35], [-3.14, 5.66, 6.77], [-1.57, 1.04, 6.77], [-3.14, 2.58, 6.77], [-1.57, 4.12, 6.77], [-1.57, 1.1, 8.97], [-3.14, 2.64, 8.97], [-1.57, 4.18, 8.97], [-3.14, 5.72, 8.97], [-3.14, 2.7, 11.16], [-1.57, 4.24, 11.16], [-3.14, 5.78, 11.16], [-1.57, 1.16, 11.16], [-1.57, 4.3, 13.36], [-3.14, 5.84, 13.36], [-1.57, 1.23, 13.36], [-3.14, 2.76, 13.36], [-3.14, 5.91, 15.56], [-1.57, 1.29, 15.56], [-3.14, 2.83, 15.56], [-1.57, 4.37, 15.56], [-1.57, 1.35, 17.76], [-3.14, 2.89, 17.76], [-1.57, 4.43, 17.76], [-3.14, 5.97, 17.76], [-3.14, 2.95, 19.96], [-1.57, 4.49, 19.96], [-3.14, 6.03, 19.96], [-1.57, 1.41, 19.96], [-1.57, 4.56, 22.16], [-3.14, 6.1, 22.16], [-1.57, 1.48, 22.16], [-3.14, 3.02, 22.16], [-3.14, -0.0, 24.35], [-1.57, 1.54, 24.35], [-3.14, 3.08, 24.35], [-1.57, 4.62, 24.35], [-9.42, 5.66, 6.77], [-7.85, 1.04, 6.77], [-9.42, 2.58, 6.77], [-7.85, 4.12, 6.77], [-7.85, 1.1, 8.97], [-9.42, 2.64, 8.97], [-7.85, 4.18, 8.97], [-9.42, 5.72, 8.97], [-9.42, 2.7, 11.16], [-7.85, 4.24, 11.16], [-9.42, 5.78, 11.16], [-7.85, 1.16, 11.16], [-7.85, 4.3, 13.36], [-9.42, 5.84, 13.36], [-7.85, 1.23, 13.36], [-9.42, 2.76, 13.36], [-9.42, 5.91, 15.56], [-7.85, 1.29, 15.56], [-9.42, 2.83, 15.56], [-7.85, 4.37, 15.56], [-7.85, 1.35, 17.76], [-9.42, 2.89, 17.76], [-7.85, 4.43, 17.76], [-9.42, 5.97, 17.76], [-9.42, 2.95, 19.96], [-7.85, 4.49, 19.96], [-9.42, 6.03, 19.96], [-7.85, 1.41, 19.96], [-7.85, 4.56, 22.16], [-9.42, 6.1, 22.16], [-7.85, 1.48, 22.16], [-9.42, 3.02, 22.16], [0.0, 0.0, 24.35], [-7.85, 1.54, 24.35], [0.0, 3.08, 24.35], [-7.85, 4.62, 24.35], [-1.4, 4.66, 37.97], [-1.39, 1.57, 38.03], [-9.25, 0.55, 35.25], [-2.96, 5.68, 35.27], [-1.39, 4.65, 32.59], [-1.39, 1.57, 32.59], [-9.24, 0.3, 29.8], [-3.02, 5.81, 29.8], [-1.63, 4.71, 26.98], [-1.34, 1.68, 27.09], [-4.54, 0.55, 37.97], [-4.54, 3.63, 38.03], [-2.97, 2.6, 35.25], [-6.11, 1.58, 35.27], [-4.53, 0.54, 32.59], [-4.53, 3.62, 32.59], [-2.95, 2.72, 29.93], [-6.08, 1.59, 29.82], [-4.55, 1.31, 26.95], [-4.67, 4.32, 27.05], [-7.68, 2.6, 37.97], [-7.68, 5.68, 38.03], [-6.11, 4.65, 35.25], [-9.25, 3.63, 35.27], [-7.67, 2.6, 32.59], [-7.67, 5.68, 32.59], [-6.06, 4.65, 29.96], [-9.3, 3.42, 29.96], [-7.82, 2.95, 27.28], [-7.36, 6.05, 27.29]], "relaxed_positions_A": [[-6.28, 5.66, 6.77], [-4.71, 1.04, 6.77], [-6.28, 2.58, 6.77], [-4.71, 4.12, 6.77], [-4.71, 1.1, 8.97], [-6.28, 2.64, 8.97], [-4.71, 4.18, 8.97], [-6.28, 5.72, 8.97], [-6.28, 2.7, 11.16], [-4.71, 4.24, 11.16], [-6.28, 5.78, 11.16], [-4.71, 1.16, 11.16], [-4.71, 4.3, 13.36], [-6.28, 5.84, 13.36], [-4.71, 1.23, 13.36], [-6.28, 2.76, 13.36], [-6.28, 5.91, 15.56], [-4.71, 1.29, 15.56], [-6.28, 2.83, 15.56], [-4.71, 4.37, 15.56], [-4.71, 1.35, 17.76], [-6.28, 2.89, 17.76], [-4.71, 4.43, 17.76], [-6.28, 5.97, 17.76], [-6.29, 2.95, 19.98], [-4.72, 4.5, 19.95], [-6.28, 6.05, 19.97], [-4.7, 1.4, 19.97], [-4.7, 4.57, 22.1], [-6.29, 6.17, 22.22], [-4.69, 1.45, 22.2], [-6.28, 2.95, 22.15], [-6.25, -0.14, 24.45], [-4.63, 1.32, 24.6], [-6.25, 3.18, 24.34], [-4.72, 4.51, 24.13], [-3.14, 5.66, 6.77], [-1.57, 1.04, 6.77], [-3.14, 2.58, 6.77], [-1.57, 4.12, 6.77], [-1.57, 1.1, 8.97], [-3.14, 2.64, 8.97], [-1.57, 4.18, 8.97], [-3.14, 5.72, 8.97], [-3.14, 2.7, 11.16], [-1.57, 4.24, 11.16], [-3.14, 5.78, 11.16], [-1.57, 1.16, 11.16], [-1.57, 4.3, 13.36], [-3.14, 5.84, 13.36], [-1.57, 1.23, 13.36], [-3.14, 2.76, 13.36], [-3.14, 5.91, 15.56], [-1.57, 1.29, 15.56], [-3.14, 2.83, 15.56], [-1.57, 4.37, 15.56], [-1.57, 1.35, 17.76], [-3.14, 2.89, 17.76], [-1.57, 4.43, 17.76], [-3.14, 5.97, 17.76], [-3.14, 2.94, 19.97], [-1.57, 4.5, 19.96], [-3.14, 6.04, 19.96], [-1.56, 1.42, 19.94], [-1.56, 4.58, 22.14], [-3.11, 6.08, 22.16], [-1.56, 1.52, 22.12], [-3.14, 3.02, 22.17], [-3.03, -0.02, 24.38], [-1.56, 1.59, 24.15], [-3.16, 3.05, 24.47], [-1.53, 4.71, 24.65], [-9.42, 5.66, 6.77], [-7.85, 1.04, 6.77], [-9.42, 2.58, 6.77], [-7.85, 4.12, 6.77], [-7.85, 1.1, 8.97], [-9.42, 2.64, 8.97], [-7.85, 4.18, 8.97], [-9.42, 5.72, 8.97], [-9.42, 2.7, 11.16], [-7.85, 4.24, 11.16], [-9.42, 5.78, 11.16], [-7.85, 1.16, 11.16], [-7.85, 4.3, 13.36], [-9.42, 5.84, 13.36], [-7.85, 1.23, 13.36], [-9.42, 2.76, 13.36], [-9.42, 5.91, 15.56], [-7.85, 1.29, 15.56], [-9.42, 2.83, 15.56], [-7.85, 4.37, 15.56], [-7.85, 1.35, 17.76], [-9.42, 2.89, 17.76], [-7.85, 4.43, 17.76], [-9.42, 5.97, 17.76], [-9.41, 2.97, 19.96], [-7.84, 4.51, 19.97], [-9.41, 6.04, 19.97], [-7.86, 1.42, 19.96], [-7.85, 4.62, 22.17], [-9.41, 6.14, 22.18], [-7.86, 1.51, 22.17], [-9.43, 3.09, 22.15], [0.09, 0.22, 24.52], [-7.89, 1.88, 24.59], [-0.07, 3.21, 24.34], [-7.87, 4.7, 24.23], [-1.43, 4.72, 37.8], [-1.42, 1.64, 37.86], [-9.28, 0.61, 35.08], [-2.99, 5.75, 35.1], [-1.42, 4.71, 32.41], [-1.42, 1.63, 32.41], [-9.28, 0.5, 29.77], [-3.04, 5.8, 29.67], [-1.52, 4.72, 26.87], [-1.44, 1.64, 27.2], [-4.57, 0.61, 37.8], [-4.57, 3.69, 37.86], [-3.0, 2.66, 35.08], [-6.14, 1.64, 35.1], [-4.56, 0.61, 32.41], [-4.56, 3.69, 32.41], [-3.01, 2.71, 29.8], [-6.16, 1.6, 29.69], [-4.59, 1.08, 26.83], [-4.67, 4.1, 27.12], [-7.71, 2.67, 37.8], [-7.71, 5.74, 37.86], [-6.14, 4.72, 35.08], [-9.28, 3.69, 35.1], [-7.7, 2.66, 32.41], [-7.7, 5.74, 32.41], [-6.12, 4.65, 29.86], [-9.31, 3.58, 29.73], [-7.83, 2.53, 26.81], [-7.49, 5.7, 27.24]], "largest_force_eV_per_A": 0.133}, "notes_on_the_results": {"warnings": ["Relaxation hadn't settled in the joined cell (0.13 eV/Å)."]}, "run_times": ["structure search with the learned potential PET-MAD and D3 (138 atoms): 172 s on 16 vCPUs (AMD EPYC).", "r²SCAN+rVV10 potentials and edges of a bulk crystal in our DFT code (4 atoms): 5 s on 16 vCPUs (AMD EPYC).", "HSE06 band edges of a bulk crystal in our DFT code (4 atoms): 9 s on 16 vCPUs (AMD EPYC).", "r²SCAN+rVV10 relaxation of a slab in our DFT code, 3 runs (138 atoms): 3,675 to 5,799 s each on 16 vCPUs (AMD EPYC).", "r²SCAN+rVV10 single point of a slab in our DFT code, 2 runs (108 to 138 atoms): 63 to 1,856 s each on 60 vCPUs (Intel Xeon).", "r²SCAN+rVV10 relaxation of a slab in our DFT code, 2 runs (30 to 108 atoms): 40 to 50 s each on 16 vCPUs (AMD EPYC).", "r²SCAN+rVV10 single point of a slab in our DFT code (30 atoms): 153 s on 16 vCPUs (Intel Xeon)."]}